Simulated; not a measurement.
{"title": "Electromigration barriers: the divacancy in LuSi", "crystal": {"formula": "LuSi", "structure": "CrB type", "space group": "Cmcm (63)", "r²SCAN conventional cell's edges in Å, and its angles": [4.135, 10.232, 3.748, 90.0, 90.0, 90.0]}, "method": "Plane-wave PAW DFT in our DFT code, in a periodic cell of 96 sites, at the perfect crystal's lattice at 0 K, with no spin–orbit coupling or zero-point energy. The learned potential PET-MAD proposed the starting structures, and gives none of the values. Structures and vibrations are r²SCAN's, without spin, with 0.25 eV of Gaussian smearing and k-points about 0.24 Å⁻¹ apart. Energies are single points on an interpolated mesh that is three times as fine, extrapolated from 0.15 eV of smearing to none, each with a search for lower electronic and magnetic states at 0.41 Å⁻¹. PBEsol and RPBE take those structures, scaled to their own volumes of the crystal. The smooth cutoff's middle is 360 eV in r²SCAN and 360 eV in the others. Each energy is corrected to zero pressure, by r²SCAN's stress and bulk modulus. The vibrations of the saddle of hop 1, the saddle of hop 3 and the saddle of hop 6 were run separately, in 39 minutes on an H100, and aren't among its listed runs.", "lab_check": "This method missed its lab check. The main method differed from the measured values of 12 energies of vacancies' formation and migration by 12% on average; 5 elements' activation energies of self-diffusion by 3% on average; 5 elements' diffusion coefficients at high temperatures by a factor of 6.9 on average (all too low); 7 tracers' activation energies in compounds by 27% on average (5 too high); and 4 tracers' diffusion coefficients in compounds by a factor of 110 on average (all too low). Those are in Al, Co, Cu, Mo, MoSi2, Ni2Si, Ni3Al, NiAl, TiAl and W, and we found no firm value for Ru, Rh or Ir. Only the compounds' tracers were outside our limits. Compounds were taken as exactly stoichiometric, though a slight excess of one element can move their energies by more than these misses.", "our_tests": "In r²SCAN, in five or six crystals of high symmetry, cells of over twice the size moved 24 single defects' formation energies by 2% on average (0.13 eV at most), and 10 vacancies' barriers by 2% (0.08 eV). One of those cells' 9 searches for an interstitial missed its lowest form, by 0.2 eV. Denser k-points moved such energies by under 1% on average, and prefactors by up to threefold. A second search, on another potential, repeated 20 of 20 defects' barriers, and VASP's single points differed on 13 by under 1% on average (0.04 eV at most). A search can still miss a lower form or route. ", "about": "As this defect travels it carries 1 Lu atom the other way and 1 Si atom the other way. A migration barrier is the highest saddle of the lowest route found on which the defect advances without end, over the lowest form that has the same atoms, which needn't lie on that route. How much it carries depends on its number too, so the activation energy adds its formation energy, with atoms taken from or given to the bulk. That is an effective energy at 300 °C, with the chemical potentials that the bulk's single defects set at the exact composition. Rates are from classical harmonic transition-state theory, with the forms in equilibrium with each other, and are poor for barriers under about 0.15 eV. All methods use r²SCAN's vibrations of all the free atoms, in which any mode under 1.0 THz counts as that, but for a saddle's unstable one. Diffusion is that of a walk on the listed hops. A hop with no prefactor of its own takes that of r²SCAN's limiting one, and a form with no vibrations of its own takes the entropy of r²SCAN's lowest. The walk's count of parallel paths can be threefold off. The temperatures stand for a working chip, an accelerated test and the hottest step in making its wiring, at zero pressure. The current's force isn't calculated here. Lengths are in Å, volumes in Å³, charges in e and moments in μB. Bader charges are rough, and are left out where the program found their basins unstable.", "search": {"about": "The potential tried hops of near atoms of either element into an empty site, and of two in a chain where one alone fell back. The defect had to stay within about 5 Å across, with at most three further misplaced atoms or empty sites. It sought no saddle over 7 eV. r²SCAN screened the likely hops by single points, and refined the lowest routes by climbing-image elastic bands.", "on the potential": {"forms": 117, "elastic bands": 387}, "in r²SCAN": {"single points": 31, "relaxations": 7, "elastic bands": 10}}, "effective formation energy of its lowest form, eV": {"r²SCAN": 3.46, "PBEsol": 3.76, "RPBE": 3.05, "spread": "0.72 eV, or 21% of their mean size"}, "binding energy of form 1 against its parts far apart (Si vacancy and Lu vacancy), in eV, positive if bound": {"r²SCAN": 0.75, "PBEsol": 0.76, "RPBE": 0.66}, "supercell": [[-8.2702, 10.2317, 0.0], [8.2702, 10.2317, 0.0], [8.2702, 0.0, -11.2452]], "perfect crystal, in r²SCAN": {"Si": {"mean Bader charge": -1.46, "mean Bader volume": 24.0}, "Lu": {"mean Bader charge": 1.46, "mean Bader volume": 15.6}}, "forms, with energies over each method's lowest": [{"form": 1, "energy, eV": {"r²SCAN": 0.0, "PBEsol": 0.0, "RPBE": 0.0}, "in r²SCAN": {"parts": [{"part": "Si vacancy", "neighbours": {"Si": "2 at 2.40", "Lu": "4 at 2.88, 2 at 3.01"}, "neighbours in the perfect cell": {"Si": "2 at 2.47", "Lu": "4 at 2.86, 1 at 2.87, 2 at 3.05"}, "neighbours' mean Bader charges": {"Si": -1.78, "Lu": 1.46}}, {"part": "Lu vacancy", "neighbours": {"Si": "4 at 2.81, 2 at 3.05", "Lu": "2 at 3.38"}, "neighbours in the perfect cell": {"Si": "4 at 2.86, 1 at 2.87, 2 at 3.05", "Lu": "2 at 3.43"}, "neighbours' mean Bader charges": {"Si": -1.29, "Lu": 1.49}}], "the parts' distances from each other": [2.87], "structure": {"elements, in order": "Si47Lu47", "positions": [[-2.0676, 10.9393, -2.8034], [6.2027, 9.4331, -8.406], [6.2027, 10.9396, -10.3156], [8.2699, 14.5455, -8.4309], [8.2674, 16.1503, -10.3071], [8.2811, 4.3204, -8.4445], [8.2191, 5.904, -10.3388], [2.057, 9.4305, -4.6821], [2.0675, 11.0428, -6.5595], [1.9948, 9.4141, -0.9372], [2.0476, 11.0333, -2.8069], [10.3272, 9.4305, -8.4374], [10.3177, 11.0334, -10.3126], [4.1245, 14.5517, -4.6751], [4.1296, 16.1554, -6.5613], [4.1251, 14.5522, -0.937], [4.1858, 16.1353, -2.7807], [4.1245, 4.3201, -8.4444], [4.1859, 5.9036, -10.3381], [2.078, 9.4304, -8.4368], [2.0876, 11.0334, -10.3123], [4.1357, 4.3138, -4.6886], [4.1295, 5.9239, -6.5584], [4.1474, 4.301, -0.9371], [4.1379, 5.9188, -2.8124], [4.1355, 14.5454, -8.4313], [4.1379, 16.1505, -10.3071], [6.2028, 9.4367, -4.6625], [6.2028, 11.0598, -6.5012], [6.2027, 9.4416, -0.937], [6.2027, 11.0398, -2.7976], [6.2026, 19.6684, -8.4568], [14.473, 11.0399, -10.3215], [0.0105, 4.3198, -4.6748], [8.2756, 16.1554, -6.5608], [0.0097, 4.3206, -0.9377], [-0.0509, 5.9036, -2.781], [-0.0001, 14.5454, -4.6885], [8.276, 5.924, -6.5582], [-0.012, 14.5326, -0.9373], [-0.0028, 16.1504, -2.8125], [10.3485, 9.4305, -4.682], [10.3379, 11.0429, -6.5597], [-6.1299, 9.4143, -0.937], [2.0877, 0.8017, -2.8067], [-2.0679, 9.433, -4.7131], [-2.0678, 11.0598, -6.6182], [-2.0675, 13.8869, -2.8184], [6.2028, 6.5527, -8.4092], [6.2028, 13.887, -10.3011], [8.2411, 11.669, -8.4257], [8.282, 19.0304, -10.3235], [0.0093, 11.6772, -8.4584], [8.2451, 8.7824, -10.2603], [2.0585, 6.5555, -4.668], [2.0677, 13.9144, -6.5598], [2.082, 6.5494, -0.9372], [2.0549, 13.9067, -2.8038], [10.3288, 6.5556, -8.4516], [10.325, 13.9068, -10.3156], [4.1259, 11.6771, -4.6608], [4.1323, 19.0324, -6.5738], [4.1223, 11.6832, -0.9371], [-4.1101, 8.7819, -2.8588], [12.396, 11.6772, -8.4586], [4.16, 8.7823, -10.26], [2.0763, 6.5555, -8.4513], [10.3505, 3.6752, -10.3158], [4.1644, 1.4372, -4.6935], [4.1324, 8.8007, -6.5455], [-4.0937, 11.6529, -0.937], [4.1234, 8.7988, -2.7956], [4.1644, 11.6689, -8.4256], [12.3936, 8.7988, -10.3237], [6.2027, 6.5565, -4.6824], [6.2026, 13.9154, -6.5486], [-2.0675, 16.7874, -0.9372], [6.2025, 13.9591, -2.7869], [6.2027, 16.7881, -8.4371], [6.2028, 3.7277, -10.3328], [8.2797, 11.677, -4.6608], [0.0026, 8.8007, -6.5736], [0.0129, 1.4515, -0.937], [-0.0252, 8.7819, -2.859], [-0.0293, 11.6688, -4.6936], [8.2731, 8.8008, -6.5456], [-0.0414, 11.6528, -0.9372], [8.2821, 8.7988, -2.7956], [2.0767, 16.7873, -4.668], [2.0675, 3.6828, -6.5596], [2.053, 16.781, -0.937], [2.0805, 3.6751, -2.8038], [6.2025, 16.7843, -4.7101], [6.2028, 3.6838, -6.571]]}}}, {"form": 2, "energy, eV": {"r²SCAN": 0.39, "PBEsol": 0.38, "RPBE": 0.36}, "in r²SCAN": {"parts": ["Si vacancy", "Lu vacancy"], "the parts' distances from each other": [2.86]}}, {"form": 3, "energy, eV": {"r²SCAN": 0.74, "PBEsol": 0.7, "RPBE": 0.65}, "in r²SCAN": {"parts": ["Si vacancy", "Lu vacancy"], "the parts' distances from each other": [3.05]}}, {"form": 4, "energy, eV": {"r²SCAN": 1.86, "PBEsol": 1.73, "RPBE": 1.64}, "in r²SCAN": {"parts": ["Si vacancy", "Si vacancy", "Si on Lu's site"], "the parts' distances from each other, from an antisite's lattice site": [4.48, 2.87, 2.86], "other atoms far off any site, with that distance": [["Si", 0.98]]}}, {"form": 5, "energy, eV": {"r²SCAN": 1.87, "PBEsol": 1.62, "RPBE": 1.63}, "in r²SCAN": {"parts": ["Si vacancy", "Si vacancy", "Si on Lu's site"], "the parts' distances from each other, from an antisite's lattice site": [4.48, 2.86, 2.87], "other atoms far off any site, with that distance": [["Si", 0.87]]}}], "hops, with energies likewise": [{"hop": 1, "from form": 2, "to form": 1, "moves": ["Lu goes 3.59 Å along about ⟨212⟩, from Lu's site to Lu's site"], "saddle, eV": {"r²SCAN": 1.34, "PBEsol": 1.24, "RPBE": 1.24}, "r²SCAN Vineyard prefactor from form 1, THz": 21.0}, {"hop": 2, "from form": 2, "to form": 3, "moves": ["Si goes 2.46 Å, from Si's site to Si's site"], "saddle, eV": {"r²SCAN": 1.39, "PBEsol": 1.22, "RPBE": 1.24}, "r²SCAN Vineyard prefactor from form 1, THz": 88.0}, {"hop": 3, "from form": 1, "to form": 5, "moves": ["Si goes 3.4 Å, from Si's site to off the sites"], "saddle, eV": {"r²SCAN": 1.9, "PBEsol": 1.6, "RPBE": 1.63}, "r²SCAN Vineyard prefactor from form 1, THz": 280.0}, {"hop": 4, "from form": 1, "to form": 4, "moves": ["Si goes 2.51 Å, from Si's site to off the sites"], "saddle, eV": {"r²SCAN": 1.91, "PBEsol": 1.72, "RPBE": 1.67}, "r²SCAN Vineyard prefactor from form 1, THz": 360.0}, {"hop": 5, "from form": 2, "to form": 4, "moves": ["Si goes 2.6 Å along about ⟨01-1⟩, from Si's site to off the sites"], "saddle, eV": {"r²SCAN": 1.92, "PBEsol": 1.76, "RPBE": 1.7}, "r²SCAN Vineyard prefactor from form 1, THz": 200.0}, {"hop": 6, "from form": 5, "to form": 2, "moves": ["Si goes 2.67 Å along about ⟨011⟩, from off the sites to Si's site"], "saddle, eV": {"r²SCAN": 1.98, "PBEsol": 1.74, "RPBE": 1.75}, "r²SCAN Vineyard prefactor from form 1, THz": 350.0}, {"hop": 7, "from form": 2, "to form": 3, "moves": ["Lu goes 3.28 Å along about ⟨01-2⟩, from Lu's site to Lu's site"], "saddle, eV": {"r²SCAN": 2.02, "PBEsol": 2.01, "RPBE": 1.86}, "r²SCAN Vineyard prefactor from form 1, THz": 4.8}], "directions": {"along a": {"the hops in one period of r²SCAN's route, each in some orientation and sense": [5, 4, 1, 5, 4, 1], "limiting hop": {"r²SCAN": 5, "PBEsol": 6, "RPBE": 5}, "migration barrier, eV": {"r²SCAN": 1.92, "PBEsol": 1.74, "RPBE": 1.7, "spread": "0.21 eV, or 12% of their mean size"}, "activation energy, with its formation, eV": {"r²SCAN": 5.38, "PBEsol": 5.5, "RPBE": 4.75, "spread": "0.76 eV, or 14% of their mean size"}, "r²SCAN migration volume": -2.3, "rates": {"r²SCAN unstable mode, i THz": 2.9, "r²SCAN Vineyard prefactor from form 1, in the fixed cell, THz": 200.0, "prefactor with thermal expansion, as used, THz": 120.0, "prefactor in a method with another limiting hop or lowest form, from r²SCAN's vibrations of those, with thermal expansion, as used, THz": {"PBEsol": 140.0}, "log10 of the passages over one such saddle each way, per second, over the number of defects in the lowest form": {"100 °C": {"r²SCAN": -11.8, "PBEsol": -9.3, "RPBE": -8.9, "spread": 2.9}, "300 °C": {"r²SCAN": -2.8, "PBEsol": -1.1, "RPBE": -0.9, "spread": 1.9}, "400 °C": {"r²SCAN": -0.3, "PBEsol": 1.1, "RPBE": 1.3, "spread": 1.6}}}, "log10 of the defect's own diffusion coefficient at 300 °C, in cm²/s": {"r²SCAN": -17.6, "PBEsol": -15.8, "RPBE": -15.6}, "limiting saddle, in r²SCAN": {"moving atoms": [{"element": "Si", "off the straight line": 0.21, "neighbours": {"Si": "1 at 2.71", "Lu": "1 at 2.78, 1 at 2.85, 1 at 3.15, 1 at 3.30, 1 at 3.32"}, "Bader charge": -1.09, "Bader volume": 30.8}], "structure": {"elements, in order": "Si47Lu47", "positions": [[-2.1658, 7.4932, -0.4434], [-2.0664, 10.9721, -2.7863], [6.187, 9.5182, -8.3602], [6.2008, 11.0472, -10.2673], [8.2796, 14.5603, -8.4446], [8.2783, 16.1592, -10.3151], [8.2743, 4.39, -8.4538], [2.0142, 9.4164, -4.6505], [2.0461, 11.0377, -6.5335], [1.976, 9.4149, -0.9175], [2.028, 11.0181, -2.7895], [10.3238, 9.4499, -8.4322], [10.3187, 11.0487, -10.3014], [4.1135, 14.5269, -4.6957], [4.1238, 16.1567, -6.5609], [4.1336, 14.511, -0.9681], [4.1796, 16.0645, -2.8212], [4.1763, 4.3425, -8.4865], [4.2755, 5.9455, -10.4181], [2.0621, 9.4462, -8.4215], [2.078, 11.0591, -10.2945], [4.1512, 4.3168, -4.7112], [4.162, 5.9398, -6.5878], [4.1304, 4.31, -0.9391], [4.1223, 5.9188, -2.8126], [4.1219, 14.5544, -8.4334], [4.0787, 16.1587, -10.3118], [6.1976, 9.4261, -4.6573], [6.1995, 11.0568, -6.4901], [6.1965, 9.4427, -0.9342], [6.2042, 11.0353, -2.8028], [6.1983, 19.6834, -8.4579], [14.4745, 11.0606, -10.3252], [0.0344, 4.3127, -4.7395], [8.2887, 16.1619, -6.5887], [0.0794, 4.2608, -1.0122], [-0.0348, 5.821, -2.8353], [-0.01, 14.5476, -4.6625], [8.266, 5.9235, -6.5401], [-0.0109, 14.5497, -0.932], [-0.003, 16.1499, -2.8032], [10.3921, 9.4088, -4.6519], [10.3639, 11.0404, -6.5467], [-6.1406, 9.4317, -0.9198], [2.1075, 0.7758, -2.8064], [-2.0701, 9.4353, -4.6916], [-2.0683, 11.0587, -6.5996], [-2.0733, 13.8947, -2.8053], [6.2523, 6.6117, -8.4883], [6.1986, 13.9221, -10.2987], [8.2572, 11.6943, -8.3982], [8.2795, 19.0355, -10.3176], [-0.0007, 11.7011, -8.4513], [8.1765, 8.84, -10.2611], [2.0577, 6.5512, -4.6799], [2.0253, 13.9173, -6.5737], [2.0108, 6.5297, -0.9612], [2.0436, 13.8885, -2.8032], [10.308, 6.5733, -8.4076], [10.343, 13.9149, -10.3272], [4.1073, 11.6625, -4.6514], [4.1383, 19.0304, -6.5786], [4.1211, 11.6729, -0.9409], [-3.9952, 8.7201, -2.6974], [12.415, 11.6963, -8.46], [4.1527, 8.8328, -10.2341], [2.1231, 6.5692, -8.4962], [10.3127, 3.6949, -10.3143], [4.1781, 1.4274, -4.6726], [4.1205, 8.8074, -6.5357], [-4.0986, 11.6686, -0.922], [4.1072, 8.7886, -2.783], [4.1384, 11.6992, -8.3944], [12.3764, 8.7983, -10.3184], [6.1994, 6.5622, -4.6721], [6.2037, 13.9261, -6.5562], [-2.0813, 16.7916, -0.9302], [6.2282, 13.9251, -2.8143], [6.1911, 16.797, -8.4521], [6.2819, 3.7801, -10.3885], [8.2996, 11.6513, -4.6855], [-0.0102, 8.8006, -6.5717], [0.0231, 1.437, -0.9456], [-0.1286, 8.7191, -2.7353], [-0.0403, 11.6587, -4.6553], [8.2787, 8.8005, -6.5545], [-0.0433, 11.6697, -0.9199], [8.2851, 8.7922, -2.7905], [2.085, 16.7808, -4.6554], [2.1037, 3.6897, -6.6026], [2.0732, 16.789, -0.9484], [2.1017, 3.6444, -2.8502], [6.2057, 16.7758, -4.7138], [6.2265, 3.6992, -6.591]]}}}, "along b": {"the hops in one period of r²SCAN's route, each in some orientation and sense": [7, 2, 1, 4, 5], "limiting hop": {"r²SCAN": 7, "PBEsol": 7, "RPBE": 7}, "migration barrier, eV": {"r²SCAN": 2.02, "PBEsol": 2.01, "RPBE": 1.86, "spread": "0.16 eV, or 8% of their mean size"}, "activation energy, with its formation, eV": {"r²SCAN": 5.48, "PBEsol": 5.78, "RPBE": 4.91, "spread": "0.87 eV, or 16% of their mean size"}, "r²SCAN migration volume": 5.0, "rates": {"r²SCAN unstable mode, i THz": 1.5, "r²SCAN Vineyard prefactor from form 1, in the fixed cell, THz": 4.8, "prefactor with thermal expansion, as used, THz": 15.0, "log10 of the passages over one such saddle each way, per second, over the number of defects in the lowest form": {"100 °C": {"r²SCAN": -14.1, "PBEsol": -14.0, "RPBE": -12.0, "spread": 2.1}, "300 °C": {"r²SCAN": -4.6, "PBEsol": -4.5, "RPBE": -3.2, "spread": 1.4}, "400 °C": {"r²SCAN": -1.9, "PBEsol": -1.9, "RPBE": -0.8, "spread": 1.1}}}, "log10 of the defect's own diffusion coefficient at 300 °C, in cm²/s": {"r²SCAN": -18.6, "PBEsol": -18.5, "RPBE": -17.2}, "limiting saddle, in r²SCAN": {"moving atoms": [{"element": "Lu", "off the straight line": 0.66, "neighbours": {"Si": "1 at 2.59, 1 at 2.84, 1 at 2.95, 1 at 3.01, 1 at 3.43", "Lu": "1 at 3.08"}, "Bader charge": 1.38, "Bader volume": 20.1}], "structure": {"elements, in order": "Si47Lu47", "positions": [[-2.0804, 9.4673, -0.9263], [-2.075, 11.0247, -2.807], [6.179, 9.4753, -8.4168], [6.188, 11.045, -10.303], [8.2559, 14.5448, -8.4383], [8.246, 16.1451, -10.3097], [8.2138, 4.4341, -8.5051], [2.0338, 9.4301, -4.6705], [2.035, 11.0448, -6.5601], [2.0522, 9.4179, -0.9263], [2.0629, 11.0269, -2.7887], [10.3274, 9.4426, -8.4412], [10.3341, 11.0428, -10.3075], [4.1068, 14.5437, -4.6892], [4.0988, 16.1613, -6.5727], [4.2191, 14.5832, -0.8845], [4.1618, 16.1079, -2.7862], [4.1717, 4.3691, -8.4527], [4.1233, 5.9661, -10.2775], [2.0484, 9.4431, -8.4392], [2.0536, 11.0373, -10.3141], [4.1714, 4.3032, -4.7268], [4.0885, 5.9276, -6.5454], [4.1391, 4.2975, -0.956], [4.1262, 5.9088, -2.8319], [4.1149, 14.5482, -8.4345], [4.0874, 16.1436, -10.3215], [6.1848, 9.426, -4.6898], [6.1814, 11.0613, -6.548], [6.1903, 9.4046, -0.9448], [6.1923, 11.0299, -2.8067], [6.1957, 19.6583, -8.4375], [14.4653, 10.9731, -10.3154], [0.0072, 4.3162, -4.7266], [8.2541, 16.1492, -6.5724], [0.2777, 4.1016, -1.1761], [-0.0439, 5.8647, -2.7726], [0.0085, 14.533, -4.6523], [8.2722, 5.9147, -6.5404], [-0.0077, 14.5378, -0.9313], [-0.0034, 16.1452, -2.8096], [10.3502, 9.409, -4.6892], [10.3472, 11.0402, -6.5694], [-6.2001, 9.4103, -0.9326], [2.075, 0.7559, -2.8233], [-2.0713, 9.3925, -4.6633], [-2.0649, 11.0577, -6.5851], [-2.0689, 13.9034, -2.8193], [6.1536, 6.6483, -8.2416], [6.1888, 13.9117, -10.3031], [8.2604, 11.6686, -8.4337], [8.2541, 19.0157, -10.3076], [-0.0326, 11.7197, -8.4669], [8.2313, 8.7827, -10.3], [2.0345, 6.5543, -4.6737], [2.0084, 13.9232, -6.6], [2.05, 6.5149, -0.9721], [2.0882, 13.9044, -2.7658], [10.2742, 6.5666, -8.4675], [10.321, 13.9176, -10.3011], [4.111, 11.6739, -4.6766], [4.1309, 19.0314, -6.5752], [4.1492, 11.6869, -0.9199], [-4.1249, 8.762, -2.8015], [12.42, 11.6905, -8.451], [4.1487, 8.786, -10.2975], [2.0483, 6.5665, -8.4406], [10.3385, 3.6851, -10.3137], [4.1495, 1.4161, -4.6971], [4.1007, 8.8115, -6.5491], [-4.1449, 11.659, -0.9439], [4.1171, 8.7885, -2.8084], [4.1093, 11.6835, -8.4285], [12.3924, 8.7809, -10.3118], [6.1984, 6.5605, -4.6797], [6.1841, 13.9131, -6.576], [-2.0835, 16.7694, -0.9469], [6.2159, 13.926, -2.8313], [6.1804, 16.7809, -8.4376], [6.807, 5.3291, -10.9442], [8.2692, 11.6588, -4.7031], [-0.015, 8.8029, -6.5673], [-0.0094, 1.3882, -0.9477], [-0.0296, 8.7456, -2.7622], [-0.0112, 11.6509, -4.6547], [8.2652, 8.809, -6.5537], [-0.0125, 11.659, -0.9269], [8.264, 8.7825, -2.8242], [2.0702, 16.7763, -4.6709], [2.0706, 3.6815, -6.5883], [2.0413, 16.7822, -0.9268], [2.1702, 3.6137, -2.9526], [6.1885, 16.7719, -4.7161], [6.2329, 3.6897, -6.5674]]}}}, "along c": {"the hops in one period of r²SCAN's route, each in some orientation and sense": [2, 2, 1, 1], "limiting hop": {"r²SCAN": 2, "PBEsol": 1, "RPBE": 2}, "migration barrier, eV": {"r²SCAN": 1.39, "PBEsol": 1.24, "RPBE": 1.24, "spread": "0.16 eV, or 12% of their mean size"}, "activation energy, with its formation, eV": {"r²SCAN": 4.86, "PBEsol": 5.01, "RPBE": 4.28, "spread": "0.72 eV, or 15% of their mean size"}, "r²SCAN migration volume": -2.7, "rates": {"r²SCAN unstable mode, i THz": 4.7, "r²SCAN Vineyard prefactor from form 1, in the fixed cell, THz": 88.0, "prefactor with thermal expansion, as used, THz": 47.0, "prefactor in a method with another limiting hop or lowest form, from r²SCAN's vibrations of those, with thermal expansion, as used, THz": {"PBEsol": 11.0}, "log10 of the passages over one such saddle each way, per second, over the number of defects in the lowest form": {"100 °C": {"r²SCAN": -5.2, "PBEsol": -3.8, "RPBE": -3.1, "spread": 2.1}, "300 °C": {"r²SCAN": 1.4, "PBEsol": 2.1, "RPBE": 2.8, "spread": 1.4}, "400 °C": {"r²SCAN": 3.2, "PBEsol": 3.7, "RPBE": 4.4, "spread": 1.2}}}, "log10 of the defect's own diffusion coefficient at 300 °C, in cm²/s": {"r²SCAN": -13.9, "PBEsol": -12.8, "RPBE": -12.8}, "limiting saddle, in r²SCAN": {"moving atoms": [{"element": "Si", "off the straight line": 0.22, "neighbours": {"Lu": "1 at 2.78, 1 at 2.80, 1 at 2.93, 1 at 3.45", "Si": "1 at 2.81, 1 at 2.92"}, "Bader charge": -1.27, "Bader volume": 32.1}], "structure": {"elements, in order": "Si47Lu47", "positions": [[-2.079, 9.4722, -0.95], [-2.0737, 11.0436, -2.8201], [6.2117, 9.3844, -8.4726], [6.2076, 11.0233, -10.3183], [8.2668, 14.5405, -8.4271], [8.2601, 16.1444, -10.3055], [8.2689, 4.3053, -8.4927], [2.0726, 9.4314, -4.6849], [2.0799, 11.0281, -6.56], [2.0665, 9.4395, -0.9511], [2.0702, 11.0409, -2.8166], [10.3145, 9.4016, -8.4586], [10.3222, 11.0169, -10.3194], [4.1455, 14.5509, -4.6574], [4.1272, 16.1503, -6.5561], [4.1048, 14.5513, -0.9269], [4.1653, 16.1336, -2.771], [4.097, 4.3036, -8.4276], [4.1544, 5.8853, -10.3246], [2.0817, 9.4146, -8.4375], [2.0705, 11.0235, -10.3046], [4.1327, 4.3065, -4.6905], [4.1355, 5.9207, -6.5707], [4.1439, 4.3206, -0.9453], [4.1762, 5.928, -2.8403], [4.1548, 14.5308, -8.4239], [4.1526, 16.1436, -10.3001], [6.2137, 9.4434, -4.6864], [6.2126, 11.0384, -6.5581], [6.2112, 9.4439, -0.936], [6.2135, 11.0714, -2.8035], [6.1948, 19.6544, -8.431], [14.4683, 11.0255, -10.2984], [0.0106, 4.3274, -4.6466], [8.272, 16.1551, -6.5616], [-0.0912, 5.3641, 0.0364], [0.0096, 5.9049, -2.7179], [0.0054, 14.5369, -4.6807], [8.275, 5.9001, -6.579], [-0.0167, 14.5499, -0.9375], [-0.002, 16.1488, -2.8191], [10.3381, 9.4228, -4.6816], [10.3261, 11.0199, -6.566], [-6.2055, 9.4254, -0.9344], [2.06, 0.8086, -2.8047], [-2.0784, 9.4177, -4.6771], [-2.0803, 11.0383, -6.5657], [-2.0637, 13.9133, -2.8275], [6.2401, 6.5, -8.469], [6.2066, 13.9034, -10.3032], [8.2652, 11.646, -8.4477], [8.2658, 19.0289, -10.3072], [-0.0007, 11.6535, -8.4256], [8.2488, 8.7121, -10.3739], [2.0564, 6.5554, -4.6624], [2.0573, 13.9058, -6.5793], [2.1874, 6.5946, -0.9873], [2.0563, 13.9078, -2.8052], [10.2922, 6.5117, -8.4915], [10.3145, 13.8957, -10.3112], [4.1492, 11.6799, -4.6773], [4.1189, 19.0179, -6.5719], [4.1373, 11.6926, -0.935], [-4.1342, 8.7828, -2.8027], [12.3871, 11.6616, -8.4412], [4.144, 8.7664, -10.3274], [2.0623, 6.5437, -8.4413], [10.3835, 3.6579, -10.291], [4.1212, 1.4336, -4.6818], [4.1494, 8.7897, -6.5649], [-4.1387, 11.6826, -0.9401], [4.156, 8.8105, -2.8172], [4.1479, 11.6536, -8.4383], [12.4079, 8.787, -10.314], [6.2185, 6.555, -4.7143], [6.2151, 13.9038, -6.5478], [-2.06, 16.7971, -0.9398], [6.2711, 14.0313, -2.683], [6.2063, 16.7822, -8.4228], [6.141, 3.6772, -10.2839], [8.2715, 11.6856, -4.6653], [0.0013, 8.7975, -6.5688], [-0.0037, 1.4541, -0.9133], [-0.0111, 8.7845, -2.8135], [-0.0009, 11.6608, -4.6869], [8.2695, 8.7744, -6.5829], [-0.0072, 11.6636, -0.9449], [8.267, 8.8047, -2.8038], [2.0686, 16.7759, -4.6851], [2.0508, 3.6718, -6.5403], [2.0309, 16.7823, -0.9323], [2.0466, 3.7109, -2.7851], [6.2238, 16.7769, -4.6723], [6.2156, 3.6694, -6.5679]]}}}}, "for reference, copper's vacancy, calculated alike": {"migration barrier, eV": {"r²SCAN": 0.81, "PBEsol": 0.82, "RPBE": 0.69}, "activation energy, with its formation, eV": {"r²SCAN": 1.96, "PBEsol": 2.07, "RPBE": 1.68}}, "run_times": ["r²SCAN relaxation of the crystal, and its stresses in each functional, in our DFT code (4 atoms): 109 s on 16 vCPUs (AMD EPYC).", "r²SCAN relaxation in our DFT code (96 atoms): 16 s on 16 vCPUs (AMD EPYC).", "r²SCAN single point, with a search for lower electronic states, in our DFT code (96 atoms): 288 s on 16 vCPUs (AMD EPYC).", "PBEsol single point, with a search for lower electronic states, in our DFT code (96 atoms): 159 s on 16 vCPUs (AMD EPYC).", "RPBE single point, with a search for lower electronic states, in our DFT code (96 atoms): 183 s on 16 vCPUs (AMD EPYC).", "r²SCAN vibrations in our DFT code, 7 runs (94 to 96 atoms): 13 to 686 s each on one H200.", "search for forms and paths on a learned potential (94 atoms): 2,275 s on 16 vCPUs (Intel Xeon).", "r²SCAN single points on proposed structures in our DFT code, 6 runs (94 atoms): 50 to 301 s each on 16 vCPUs (AMD EPYC).", "r²SCAN relaxation in our DFT code, 7 runs (94 atoms): 8 to 13 s each on one H200.", "r²SCAN climbing-image elastic band in our DFT code, 10 runs (94 atoms): 21 to 37 s each on one H200.", "r²SCAN single point, with a search for lower electronic states, in our DFT code, 12 runs (94 atoms): 17 to 43 s each on one H200.", "PBEsol single point, with a search for lower electronic states, in our DFT code, 12 runs (94 atoms): 10 to 20 s each on one H200.", "RPBE single point, with a search for lower electronic states, in our DFT code, 12 runs (94 atoms): 12 to 23 s each on one H200."]}